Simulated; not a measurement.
{"formula": "Y6NiIr", "space_group": "Pmc2_1", "property": "plasma frequency and Fermi velocity", "method": {"name": "r²SCAN", "program": "The DFT code and BoltzTraP2 26.3.1", "known_error": "In our tests on 28 metals, its plasma frequencies missed the measured ones by 13% in the median and were mostly too high, most of all in the magnets Fe and FeSn, at 1.7 and 2.6 times the measured."}, "notes": ["BoltzTraP2 interpolated the bands from 1500 irreducible k-points. The sums over the Fermi surface are at 300 K, without spin–orbit coupling. The plasma frequency is Drude's, unscreened. All electrons are taken to have one mean free path λ, which isn't calculated. Correlations that make electrons heavier are left out.", "These are the figures of the magnetic order that is given, and can change much with that order."], "caution": "The crystal's structure or ground state is in some doubt; see the notes after the results.", "structure": {"cell": {"a": 9.606, "b": 6.392, "c": 7.037}, "sites": [["Y", "2a", 0, 0.1085, 0], ["Y", "2b", 0.5, 0.3879, 0.0741], ["Y", "4c", 0.1831, 0.4269, 0.3671], ["Y", "4c", 0.3158, 0.0688, 0.7109], ["Ni", "2a", 0, 0.3046, 0.6539], ["Ir", "2b", 0.5, 0.2021, 0.4213]], "relaxed_in": "r²SCAN", "starting_structure": "a guess, made by putting other elements into another crystal's structure, and relaxing or resizing it with learned potentials"}, "values": {"plasma_frequency_eV": 1.38, "rms_fermi_velocity_1e5_m_per_s": 1.4, "resistivity_times_mean_free_path_1e-16_ohm_m2": 41.0, "lowest_plasma_frequency_eV": 1.2, "highest_plasma_frequency_eV": 1.48, "resistivity_times_mean_free_path_along_best_axis_1e-16_ohm_m2": 36.2, "resistivity_times_mean_free_path_along_worst_axis_1e-16_ohm_m2": 55.1, "spin_polarisation_of_current_percent": 3}, "ground_state": {"method": "r²SCAN", "program": "dft", "energy_above_hull_meV_per_atom": 8, "magnetic_order": "ferromagnetic"}, "notes_on_the_results": {"notes": ["The plasma frequency is 1.48 eV along b, 1.43 along c and 1.20 along a, with a root mean square of 1.38.", "The resistivity times λ is 36.2 × 10⁻¹⁶ Ω m² along b, 36.6 along c and 55.1 along a, with a harmonic mean of 41.0.", "The mean plasma frequency is 0.99 eV for the majority spin and 0.96 eV for the minority spin, which add in squares. In these sums the two spins have 0.57 and 0.43 states per eV and atom, with root-mean-square velocities of 1.33 and 1.49 × 10⁵ m/s. With one relaxation time, the current's spin polarisation is 3%, in favour of the majority spin.", "The remaining notes are on the crystal's structure and ground state.", "DFT often gives a metal weak moments that the real one lacks, so this one's may not be real."]}, "run_times": {"this_property": ["r²SCAN single point with band energies, 13 runs (16 atoms, 240 k-points, spin-polarised): from 2.3 min (bands at 42 k-points) to 4.5 min (bands at 320 k-points) on 16 vCPUs (AMD EPYC), summing to 46 min.", "BoltzTraP2, band interpolation and Boltzmann transport, 5 runs (16 atoms): from 5 s (23 bands, 234 irreducible k-points) to 19 s (24 bands, 1,500 irreducible k-points) on 4 vCPUs (AMD EPYC), summing to 43 s.", "Together these used 12 vCPU-hours."]}}